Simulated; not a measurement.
{"material": "P2₁/c As₂Se₃(010) on F-43m InP(110)", "family": "junctions of semiconductors and insulators", "design": {"substrate": "InP", "film": "As2Se3", "fit": 1}, "method": "One abrupt interface between two stoichiometric slabs in vacuum, at 0 K, with the film strained to the substrate. Indices are on the axes of each space group's standard setting. Each crystal was relaxed beforehand in r²SCAN+rVV10 in VASP. The learned potential PET-MAD ranked its faces and endings, and with D3 chose the arrangement, and but for magnetic metals and some other magnets set the film's thinning and inner displacements and each slab's far face, which DFT holds as they are. r²SCAN+rVV10 in our DFT code (PAW, 480 eV, dipole correction) relaxed up to 6 Å on each side of the interface, and the same atoms of each slab alone, for up to three pairs of endings. The values are those of the pair with the highest work of separation less the cost of its two cuts, which is the potential's less what the bare slabs gain in DFT. Band edges are those of the unstrained bulk crystals in HSE06, plus any spin–orbit shift from r²SCAN in VASP, lined up by the atoms' potentials in each slab's middle, and followed to the interface along any field there.", "check_against_measurements": {"summary": "The valence offsets were compared with published measurements on 103 pairs, whatever face was measured, and the conduction offsets on 40, many of them derived from measured gaps. They were 0.91 and 0.93 eV off (root mean square). Half of the valence offsets were within 0.38 eV, but 19 missed by over 1 eV, and the worst by 3.9 eV. Sorted afterwards, those with a face that is said to be made neutral by a partly filled plane, or with a warning of a field, did no better than predicting no change, and those with a gap of over 6 eV were about 1.2 eV off. The work and the dipole are unchecked. About a fifth of the library was added after this comparison: most of its magnets, ordered alloys and semimetals, every crystal of over 24 atoms, and those with Pr, Nd or a noble gas.", "properties": {"valence offset": {"bar": "missed, with a mean error in a change of 0.92 eV, against a bar of 0.35 and 1.76 for predicting no change", "least_change_taken_as_resolved": "0.95 eV"}, "conduction offset": {"bar": "missed, with a mean error in a change of 0.70 eV, against a bar of 0.35 and 1.42 for predicting no change", "least_change_taken_as_resolved": "0.95 eV"}}}, "known_limit": "Our DFT code often warns that a k-mesh, which is shifted off Γ, lacks the crystal's symmetry. For 107 bulk crystals with that warning, the HSE06 gaps were within 0.1 eV of VASP's. Its effect on the slabs is untested.", "warnings": ["Nothing tests how far the two crystals would react in time, or whether this interface could be grown. Other faces, endings or oxygen contents can give very different values."], "substrate": {"formula": "InP", "space_group": "F-43m", "lattice_lengths_A": [5.886, 5.886, 5.886], "face": "(110)", "cells_in_the_ending": 1, "outer_planes_before_relaxing": "InP, InP at 2.1 Å", "on_the_relaxed_bare_face": "each element's outermost atom lies at a depth of 0.0 Å for P and 0.7 Å for In", "hse06_gap_eV": 1.38, "r2scan_rvv10_gap_without_spin_orbit_coupling_eV": 1.06, "spin_orbit_coupling_included": true, "bare_ionisation_energy_eV": 5.62, "bare_electron_affinity_eV": 4.24}, "film": {"formula": "As2Se3", "space_group": "P2_1/c", "lattice_lengths_A": [4.306, 9.982, 12.828], "face": "(010)", "cells_in_the_ending": 1, "outer_planes_before_relaxing": "Se₂, As₂Se at 1.0 Å, As₂Se at 2.2 Å, Se₂ at 3.0 Å", "on_the_relaxed_bare_face": "each element's outermost atom lies at a depth of 0.0 Å for Se and 0.9 Å for As", "note": "The lattice lengths are the unstrained crystal's, and the bare levels the strained film's.", "hse06_gap_eV": 1.96, "r2scan_rvv10_gap_without_spin_orbit_coupling_eV": 1.47, "spin_orbit_coupling_included": true, "bare_ionisation_energy_eV": 5.58, "bare_electron_affinity_eV": 3.62}, "fit": "1 cell of As₂Se₃(010) on 2 of InP(110), with [100] along [1-10], in 49.0 Å² and 94 atoms; the film is strained by −2.6% and −3.6% in the plane and +1.9% along its normal", "values": {"valence_offset_eV": -0.3, "conduction_offset_eV": 0.28, "work_of_separation_J_per_m2": 0.43, "shortest_distance_across_A": 2.93, "interface_dipole_eV": -0.34, "alignment": "straddling (type I), with the lower conduction edge in InP and the higher valence edge in InP"}, "standard_errors": {}, "definitions": {"valence_offset_eV": "The film's valence edge less the substrate's.", "conduction_offset_eV": "The film's conduction edge less the substrate's.", "work_of_separation_J_per_m2": "The energy to part the interface into two relaxed slabs, with the film still strained.", "shortest_distance_across_A": "The shortest distance between an atom of the substrate and one of the film.", "interface_dipole_eV": "How far joining raises the film's levels against the substrate's, from where a common vacuum level puts them."}, "search": ["the learned potential PET-MAD, with D3's dispersion, relaxed 32 placings, and has a work of separation of 0.44 J/m² for this one", "InP ends, before relaxing and in one cell of its face, in InP, InP at 2.1 Å", "As₂Se₃ ends, before relaxing and in one cell of its face, in Se₂, As₂Se at 1.0 Å, As₂Se at 2.2 Å, Se₂ at 3.0 Å"], "other_endings": [], "bonding": "shortest distance across 2.93 Å (Se–In, the film's atom first); contacts within 1.17 times their covalent radii and 0.7 Å of both atoms' shortest: Se–In 4.1 per nm² at 2.93–3.01 Å", "structure": {"cell_A": [[4.162, 0.0, 0.0], [0.0, 11.772, 0.0], [0.0, 0.0, 60.48]], "symbols": "In P In P In P In P In P In P In P In P In P In P In P In P In P In P In P In P In P In P In P In P In P In P Se Se As As Se Se As As Se Se Se Se As As Se Se As As Se Se Se Se As As Se Se As As Se Se Se Se As As Se Se As As Se Se Se Se As As Se Se As As Se Se", "substrate_atoms": 44, "positions_from_the_learned_potential_A": [[4.16, 11.35, 7.61], [2.08, 4.23, 6.95], [2.08, 2.93, 9.17], [0.0, 1.47, 9.27], [0.0, 11.75, 11.37], [2.08, 4.38, 11.31], [2.08, 2.94, 13.41], [0.0, 1.47, 13.41], [0.0, 0.0, 15.49], [2.08, 4.41, 15.49], [2.08, 2.94, 17.57], [0.0, 1.47, 17.57], [0.0, 0.0, 19.65], [2.08, 4.41, 19.65], [2.08, 2.94, 21.74], [0.0, 1.47, 21.74], [0.01, 11.74, 23.79], [2.06, 4.42, 23.8], [2.11, 2.96, 25.89], [0.01, 1.47, 25.84], [3.98, 11.61, 27.75], [2.24, 4.21, 28.07], [4.16, 5.47, 7.61], [2.08, 10.12, 6.95], [2.08, 8.82, 9.17], [0.0, 7.35, 9.27], [0.0, 5.87, 11.37], [2.08, 10.27, 11.31], [2.08, 8.83, 13.41], [0.0, 7.36, 13.41], [0.0, 5.89, 15.49], [2.08, 10.3, 15.49], [2.08, 8.83, 17.57], [0.0, 7.36, 17.57], [0.0, 5.89, 19.65], [2.08, 10.3, 19.65], [2.08, 8.83, 21.74], [0.0, 7.36, 21.74], [4.14, 5.9, 23.82], [2.09, 10.27, 23.84], [2.05, 8.84, 25.99], [4.15, 7.37, 25.93], [0.16, 5.56, 27.7], [1.91, 10.22, 28.17], [2.21, 7.78, 53.53], [2.24, 1.23, 53.33], [3.74, 6.11, 52.65], [3.77, 2.89, 52.46], [0.23, 10.42, 52.46], [2.3, 4.53, 51.44], [1.7, 8.78, 51.42], [1.65, 0.2, 51.26], [0.16, 7.12, 50.57], [0.14, 1.89, 50.35], [3.92, 10.14, 48.47], [3.92, 4.88, 48.15], [2.41, 0.05, 47.57], [2.36, 3.24, 47.31], [1.74, 7.46, 47.36], [3.82, 1.58, 46.3], [0.28, 9.12, 46.34], [0.32, 5.93, 46.09], [1.84, 10.76, 45.51], [1.83, 4.25, 45.18], [2.06, 7.78, 43.4], [2.06, 1.28, 43.07], [3.56, 6.1, 42.48], [3.62, 2.91, 42.23], [0.07, 10.46, 42.29], [2.15, 4.57, 41.21], [1.53, 8.8, 41.27], [1.47, 0.22, 41.01], [4.14, 7.16, 40.43], [4.13, 1.9, 40.1], [3.92, 10.14, 38.29], [3.92, 4.88, 37.98], [2.41, 0.05, 37.39], [2.36, 3.24, 37.13], [1.74, 7.46, 37.18], [3.82, 1.58, 36.12], [0.28, 9.12, 36.17], [0.32, 5.93, 35.91], [1.84, 10.76, 35.33], [1.83, 4.25, 35.01], [2.22, 7.89, 33.09], [2.18, 1.27, 32.94], [3.74, 6.21, 32.32], [3.71, 2.9, 32.08], [0.21, 10.45, 31.82], [2.23, 4.61, 31.28], [1.77, 8.87, 30.81], [1.69, 0.31, 30.8], [0.08, 7.21, 30.11], [0.13, 1.95, 29.85]], "relaxed_positions_A": [[4.16, 11.35, 7.61], [2.08, 4.23, 6.95], [2.08, 2.93, 9.17], [0.0, 1.47, 9.27], [0.0, 11.75, 11.37], [2.08, 4.38, 11.31], [2.08, 2.94, 13.41], [0.0, 1.47, 13.41], [0.0, 0.0, 15.49], [2.08, 4.41, 15.49], [2.08, 2.94, 17.57], [0.0, 1.47, 17.57], [0.0, 0.0, 19.65], [2.08, 4.41, 19.65], [2.08, 2.94, 21.74], [0.0, 1.47, 21.74], [0.02, 11.74, 23.79], [2.06, 4.42, 23.81], [2.1, 2.96, 25.9], [0.01, 1.46, 25.85], [3.97, 11.59, 27.75], [2.23, 4.2, 28.08], [4.16, 5.47, 7.61], [2.08, 10.12, 6.95], [2.08, 8.82, 9.17], [0.0, 7.35, 9.27], [0.0, 5.87, 11.37], [2.08, 10.27, 11.31], [2.08, 8.83, 13.41], [0.0, 7.36, 13.41], [0.0, 5.89, 15.49], [2.08, 10.3, 15.49], [2.08, 8.83, 17.57], [0.0, 7.36, 17.57], [0.0, 5.89, 19.65], [2.08, 10.3, 19.65], [2.08, 8.83, 21.74], [0.0, 7.36, 21.74], [4.14, 5.9, 23.82], [2.1, 10.27, 23.85], [2.05, 8.84, 25.99], [4.14, 7.37, 25.94], [0.15, 5.54, 27.69], [1.9, 10.21, 28.2], [2.25, 7.75, 53.52], [2.28, 1.21, 53.32], [3.78, 6.08, 52.64], [3.82, 2.87, 52.46], [0.27, 10.39, 52.45], [2.34, 4.51, 51.44], [1.75, 8.76, 51.42], [1.69, 0.18, 51.25], [0.2, 7.1, 50.57], [0.18, 1.87, 50.34], [3.96, 10.11, 48.46], [3.96, 4.85, 48.15], [2.45, 0.02, 47.56], [2.4, 3.22, 47.3], [1.79, 7.44, 47.35], [3.87, 1.56, 46.29], [0.32, 9.1, 46.34], [0.37, 5.91, 46.08], [1.88, 10.73, 45.5], [1.88, 4.23, 45.18], [2.1, 7.76, 43.39], [2.1, 1.26, 43.07], [3.6, 6.08, 42.48], [3.66, 2.89, 42.22], [0.11, 10.44, 42.29], [2.19, 4.55, 41.2], [1.58, 8.77, 41.27], [1.52, 0.19, 41.01], [4.18, 7.14, 40.42], [4.18, 1.87, 40.09], [3.96, 10.11, 38.29], [3.96, 4.85, 37.97], [2.45, 0.02, 37.39], [2.4, 3.22, 37.13], [1.79, 7.44, 37.18], [3.87, 1.56, 36.12], [0.32, 9.1, 36.16], [0.37, 5.91, 35.91], [1.88, 10.73, 35.33], [1.88, 4.23, 35.0], [2.22, 7.89, 33.11], [2.18, 1.28, 32.94], [3.76, 6.24, 32.32], [3.7, 2.92, 32.09], [0.22, 10.45, 31.87], [2.26, 4.64, 31.26], [1.77, 8.87, 30.82], [1.67, 0.33, 30.81], [0.07, 7.23, 30.09], [0.1, 1.96, 29.85]], "largest_force_eV_per_A": 0.029}, "run_times": ["structure search with the learned potential PET-MAD and D3 (94 atoms): 156 s on 16 vCPUs (AMD EPYC).", "r²SCAN+rVV10 potentials and edges of a bulk crystal in our DFT code, 2 runs (2 to 20 atoms): 7 to 13 s each on 16 vCPUs (AMD EPYC, Intel Xeon).", "HSE06 band edges of a bulk crystal in our DFT code, 2 runs (2 to 20 atoms): 19 to 35 s each on 16 vCPUs (AMD EPYC, Intel Xeon).", "r²SCAN+rVV10 relaxation of a slab in our DFT code, 3 runs (44 to 94 atoms): 54 to 248 s each on 16 vCPUs (AMD EPYC, Intel Xeon).", "r²SCAN+rVV10 single point of a slab in our DFT code, 3 runs (44 to 94 atoms): 25 to 116 s each on 16 vCPUs (AMD EPYC)."]}